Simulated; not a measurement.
{"property": "segregation of a dopant, solute or vacancy to a planar fault", "host": "Mo", "host_structure": "bcc", "fault": "coherent twin boundary on (1 1 2)", "guest": "Cr on a site of Mo", "series": ["Guests on sites of Mo at the coherent twin boundary on (1 1 2) in bcc Mo"], "definition": "A segregation energy is that of the cell with the guest at a site, less that with it at the reference, 9.0 Å from the fault's middle. A negative one means that the fault binds the guest. The crystal is mirrored across the boundary.", "method": "r²SCAN, with plane waves and PAW, in a fixed periodic cell of 168 sites, in which the faults lie 18 Å apart and the guest 8.9 Å from its images. The learned potential PET-MAD, which knows no charge, relaxed 15 starts, with the guest or its neighbours pushed off each site. r²SCAN relaxed every atom, from each ideal site, keeping each start's symmetry, with each grain's centre held sideways, and also the joint centre of the two twin planes. The plane waves faded out smoothly about a cutoff of 480 eV, with Gaussian smearing of 0.2 eV, and energies are taken to zero width. It was relaxed on 4×4×1 k-points, and its energy is on 7×7×2. The DFT code's search for lower electronic states ran on each final structure, on the coarser mesh, and included magnetic ones. PBEsol and RPBE repeated the main sites as single points on r²SCAN's structures, at 390 and 390 eV. The structures were scaled by 0.993 for PBEsol and 1.008 for RPBE, which brings the pure host to that functional's own volume. There is no spin–orbit coupling, and no vibration or temperature. Neighbours are listed out to 3.33 Å, or to 1.22 times the nearest one's distance if that is more. The ideal sites, and any forms of the potential's, were relaxed both from a moment of 3.5 μB on the guest and from none.", "known_errors": "These segregation energies haven't been checked against measurements. Wider or longer cells, or denser k-meshes, moved the energies of ten substitutional solutes in nonmagnetic elemental metals by 0.005 eV (5%) on average, and at most by 0.02. Larger cells weren't tried in compounds. A search with three times the starts and no symmetry changed one of 13 cases drawn at random, none of them an interstitial, by over 0.01 eV. That was Ni in TiN, by 0.06, which can leave its site in several directions. A metal's expansion is an estimate, corrected by the finer mesh's stress and a guessed stiffness, and can differ by 0.05 Å from its relaxed structure's.", "doubts": ["Some of these results are doubtful; see the notes after them."], "segregation_energy_on_the_site_nearest_the_fault's_middle_eV": {"r2SCAN": -0.015, "PBEsol": 0.098, "RPBE": 0.089}, "agreement": "The methods disagree on the sign. They span 0.113, or 168% of their mean size.", "lowest_site_near_the_fault": {"height_ang": -1.36, "segregation_energy_eV": {"r2SCAN": -0.063, "PBEsol": -0.054, "RPBE": -0.053}}, "sites": [{"height_ang": 0.0, "segregation_energy_eV": {"r2SCAN": -0.015, "PBEsol": 0.098, "RPBE": 0.089}, "r2SCAN": {"without_the_guest": {"neighbours_ang": "2 Mo at 2.729, 2 Mo at 2.762, 4 Mo at 2.767, 4 Mo at 3.171, 2 Mo at 3.186", "bader_charge_e": 0.0}, "neighbours_ang": "1 Mo at 2.729, 3 Mo at 2.739, 4 Mo at 2.761, 4 Mo at 3.142, 2 Mo at 3.173", "move_off_the_site_ang": 0.01, "bader_charge_e": 0.35, "moment_muB": 2.19, "segregation_on_the_coarser_mesh_eV": -0.004}}, {"height_ang": -1.36, "segregation_energy_eV": {"r2SCAN": -0.063, "PBEsol": -0.054, "RPBE": -0.053}, "r2SCAN": {"without_the_guest": {"neighbours_ang": "1 Mo at 2.698, 3 Mo at 2.711, 2 Mo at 2.729, 2 Mo at 2.767, 1 Mo at 3.130, 2 Mo at 3.143, 2 Mo at 3.171", "bader_charge_e": -0.02}, "neighbours_ang": "1 Mo at 2.628, 2 Mo at 2.657, 1 Mo at 2.684, 1 Mo at 2.689, 1 Mo at 2.710, 2 Mo at 2.780, 1 Mo at 3.050, 2 Mo at 3.110, 2 Mo at 3.163", "move_off_the_site_ang": 0.06, "bader_charge_e": 0.25, "moment_muB": 1.17, "segregation_on_the_coarser_mesh_eV": -0.06}}, {"height_ang": -2.61, "segregation_energy_eV": {"r2SCAN": 0.017}, "r2SCAN": {"without_the_guest": {"neighbours_ang": "2 Mo at 2.711, 1 Mo at 2.719, 2 Mo at 2.729, 2 Mo at 2.734, 1 Mo at 2.762, 4 Mo at 3.143, 1 Mo at 3.150, 1 Mo at 3.186", "bader_charge_e": 0.01}, "neighbours_ang": "1 Mo at 2.674, 2 Mo at 2.679, 4 Mo at 2.704, 1 Mo at 2.740, 2 Mo at 3.116, 3 Mo at 3.124, 1 Mo at 3.170", "move_off_the_site_ang": 0.01, "bader_charge_e": 0.25, "segregation_on_the_coarser_mesh_eV": 0.019}}, {"height_ang": -7.75, "segregation_energy_eV": {"r2SCAN": 0.004}, "r2SCAN": {"without_the_guest": {"neighbours_ang": "7 Mo at 2.728, 1 Mo at 2.735, 6 Mo at 3.150", "bader_charge_e": 0.0}, "neighbours_ang": "1 Mo at 2.688, 7 Mo at 2.702, 3 Mo at 3.127, 3 Mo at 3.130", "move_off_the_site_ang": 0.0, "bader_charge_e": 0.25, "segregation_on_the_coarser_mesh_eV": 0.004}}, {"height_ang": -9.04, "role": "the reference", "stands_at_eV": 0.0, "r2SCAN": {"without_the_guest": {"neighbours_ang": "8 Mo at 2.728, 6 Mo at 3.150", "bader_charge_e": 0.0}, "neighbours_ang": "2 Mo at 2.693, 6 Mo at 2.702, 6 Mo at 3.128", "move_off_the_site_ang": 0.0, "bader_charge_e": 0.25}}], "relaxation_volume_at_the_reference_from_the_cell's_pressure_r2SCAN_ang3": -3.7, "clean_fault_r2SCAN": {"energy_mJ_per_m2": 637, "expansion_along_the_normal_ang": 0.07, "volume_for_each_site_ang3": 15.7}, "perfect_crystal_r2SCAN": {"space_group": "Im-3m (229)", "unstrained_cell_to_which_the_indices_refer": {"a_ang": 3.151, "b_ang": 3.151, "c_ang": 3.151, "alpha": 90.0, "beta": 90.0, "gamma": 90.0}, "bulk_modulus_at_fixed_shape_and_sites_GPa": 272}, "structures_r2SCAN": {"about": "The atoms are those nearest the guest, in Å from it, with z along the fault's normal.", "cell_ang": [[0.0, -8.912, 0.0], [8.186, 4.456, 0.0], [0.0, 0.0, 36.151]], "at_a_height_of_0.0_ang": ["Cr 0.000 0.000 0.000", "Mo -2.729 0.000 0.000", "Mo -0.881 0.000 -2.592", "Mo -0.881 0.000 2.592", "Mo 2.741 0.000 0.000", "Mo 0.937 -2.221 -1.345", "Mo 0.937 -2.221 1.345", "Mo 0.937 2.221 -1.345", "Mo 0.937 2.221 1.345", "Mo -1.777 2.216 -1.342", "Mo -1.777 2.216 1.342", "Mo -1.777 -2.216 -1.342", "Mo -1.777 -2.216 1.342", "Mo 1.831 0.000 -2.592", "Mo 1.831 0.000 2.592", "Mo 0.020 4.456 0.000", "Mo -3.617 0.000 -2.604", "Mo -3.617 0.000 2.604", "Mo 0.037 -2.228 -3.888", "Mo 0.037 -2.228 3.888", "Mo 0.037 2.228 -3.888", "Mo 0.037 2.228 3.888", "Mo 3.669 -2.225 -1.355", "Mo 3.669 -2.225 1.355", "Mo 3.669 2.225 -1.355", "Mo 3.669 2.225 1.355"], "at_the_reference": ["Cr 0.000 0.000 0.000", "Mo -0.898 0.000 -2.539", "Mo 0.898 0.000 2.539", "Mo -0.903 2.207 1.268", "Mo 0.903 2.207 -1.268", "Mo -0.903 -2.207 1.268", "Mo 0.903 -2.207 -1.268", "Mo 2.703 0.000 0.001", "Mo -2.703 0.000 -0.001", "Mo -1.811 0.000 2.548", "Mo 1.811 0.000 -2.548", "Mo -1.807 2.215 -1.273", "Mo 1.807 2.215 1.273", "Mo -1.807 -2.215 -1.273", "Mo 1.807 -2.215 1.273", "Mo 3.633 0.000 2.562", "Mo -3.633 0.000 -2.562", "Mo 0.003 2.226 3.849", "Mo -0.003 2.226 -3.849", "Mo 0.003 -2.226 3.849", "Mo -0.003 -2.226 -3.849", "Mo -3.638 -2.228 1.278", "Mo 3.638 2.228 -1.278", "Mo -3.638 2.228 1.278", "Mo 3.638 -2.228 -1.278", "Mo 0.000 -4.456 0.000"]}, "notes_on_the_results": {"doubts": ["The guest's moment differs by over 1 μB between sites, so their energies are of unlike magnetic states.", "In PBEsol the largest moments at the main sites are 0, 0 and 0 μB, unlike r²SCAN's, so its energies are of another magnetic state.", "In RPBE the largest moments at the main sites are 0, 0.47 and 0 μB, unlike r²SCAN's, so its energies are of another magnetic state."]}, "run_times": ["r²SCAN relaxation of the perfect crystal, in the DFT code (1 atoms): 13 s on 8 vCPUs (AMD EPYC).", "a search of a boundary's structures on the learned potential PET-MAD (28 atoms): 36 s on 16 vCPUs (Intel Xeon).", "r²SCAN relaxation of a fault, with single points of it and of the perfect crystal, in the DFT code, in which at least one calculation stopped for want of memory (28 atoms): 1,728 s on 16 vCPUs (AMD EPYC).", "a search of a guest's sites and forms on the learned potential PET-MAD (168 atoms): 44 s on 16 vCPUs (AMD EPYC).", "r²SCAN runs of the wide cell without a guest, in the DFT code, 2 runs (168 atoms): 183 to 1,948 s each on 16 vCPUs (AMD EPYC).", "r²SCAN relaxation and single point of a guest at one site, in the DFT code, 5 runs (168 atoms): 3,393 to 6,210 s each on 32 vCPUs (AMD EPYC, Intel Xeon).", "r²SCAN relaxation and single point of a guest at one site, in the DFT code, 5 runs (168 atoms): 127 to 282 s each on one H100.", "PBEsol search for the perfect crystal's volume, in the DFT code (1 atoms): 5 s on 8 vCPUs (AMD EPYC).", "PBEsol single points on r²SCAN's structures, in the DFT code (168 atoms): 1,972 s on 16 vCPUs (Intel Xeon).", "PBEsol single points on r²SCAN's structures, in the DFT code (168 atoms): 1,509 s on 32 vCPUs (AMD EPYC).", "PBEsol single points on r²SCAN's structures, in the DFT code (168 atoms): 74 s on one H100.", "RPBE search for the perfect crystal's volume, in the DFT code (1 atoms): 6 s on 8 vCPUs (AMD EPYC).", "RPBE single points on r²SCAN's structures, in the DFT code (168 atoms): 1,508 s on 16 vCPUs (AMD EPYC).", "RPBE single points on r²SCAN's structures, in the DFT code (168 atoms): 2,669 s on 32 vCPUs (AMD EPYC).", "RPBE single points on r²SCAN's structures, in the DFT code (168 atoms): 78 s on one H100."]}